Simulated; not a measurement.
{"series": "Core-level shifts of the host's atoms around a guest on a site of Al next to Mg on a site of Al in α-Al₂O₃", "what_changes": "the guest and the charge, and with them at times the shape or the kind of site", "about": "These values are gathered from the members' own records, and the series may have further members that aren't given here. A pair of members is compared in the methods that have both. The methods disagree on it if two put it in opposite orders, each by more than any stated margin, and it's otherwise too close to tell if one is within that margin. Signs are counted likewise. A percentage is null where the mean size is within the margin. Agreement between methods doesn't show that they're right.", "quantities": [{"quantity": "the O 1s shift of any O that is bonded to H, or else of the defect's own O, or else of the one whose bonds it changes most, or if our count of bonds finds none, of the one within 5.5 Å that has the largest initial-state shift, against its own site in the perfect crystal (or, if it's on none, the mean of the sites), in eV", "methods_and_checks": ["Each is a ΔSCF shift in VASP, with a whole core hole, on r²SCAN's structure in a cell of 190 sites, and is positive for a higher binding energy. A small v is a vacancy. This method missed its lab check: r²SCAN's shifts of hosts' atoms were a mean 56% off those measured for the same bonds at surfaces, at interfaces and in films, mostly too large at charged defects and too small at neutral ones, and its shifts of guests were 89% off. That of Si–H in silicon had the wrong sign, and no metal's line was checked."], "members": [{"member": "C_Al–Mg_Al(0)", "note": "The O is on or near a site of its own, 1.3 Å from the nearest part of the defect, and has 1 C at 1.28 Å, 1 Mg at 2.04 Å and 1 Al at 2.22 Å. Another O's initial-state shift in r²SCAN is the other way, -1.20 eV against this one's +2.19.", "r²SCAN": 2.22, "HSE06": 2.22, "PBEsol": 2.08}, {"member": "Ga_Al–Mg_Al(-1)", "note": "The O is on or near a site of its own, 1.9 Å from the nearest part of the defect, and has 2 Al at 1.80 to 1.88 Å, 1 Mg at 1.95 Å and 1 Ga at 2.00 Å.", "r²SCAN": -1.0, "HSE06": -0.99, "PBEsol": -0.97}, {"member": "Ge_Al–Mg_Al(0)", "note": "The O is on or near a site of its own, 1.9 Å from the nearest part of the defect, and has 2 Al at 1.84 to 1.88 Å, 1 Ge at 1.92 Å and 1 Mg at 2.13 Å. Another O's initial-state shift in r²SCAN is the other way, -0.62 eV against this one's +0.22.", "r²SCAN": 0.01, "HSE06": 0.02, "PBEsol": 0.0}, {"member": "Hf_Al–Mg_Al(0)", "note": "The O is on or near a site of its own, 2.0 Å from the nearest part of the defect, and has 2 Al at 1.81 to 1.91 Å, 1 Hf at 1.95 Å and 1 Mg at 2.14 Å.", "r²SCAN": -0.04, "HSE06": -0.02, "PBEsol": -0.05}, {"member": "La_Al–Mg_Al(-1)", "note": "The O is on or near a site of its own, 2.0 Å from the nearest part of the defect, and has 2 Al at 1.78 to 1.89 Å, 1 Mg at 2.00 Å and 1 La at 2.12 Å.", "r²SCAN": -1.43, "HSE06": -1.41, "PBEsol": -1.36}], "agreement": {"margin": 0.1, "all methods": {"on_each_member's_sign": {"agree": 3, "disagree": 0, "too_close_to_tell": 2}, "on_each_pair's_order": {"agree": 9, "disagree": 0, "too_close_to_tell": 1}}, "HSE06 against r²SCAN": {"on_each_member's_sign": {"agree": 3, "disagree": 0, "too_close_to_tell": 2}, "on_each_pair's_order": {"agree": 9, "disagree": 0, "too_close_to_tell": 1}, "mean_difference": 0.012, "mean_absolute_difference_as_percent_of_the_mean_size": 1.3, "mean_absolute_difference_in_changes_between_members_as_percent_of_their_mean_size": 0.6}, "PBEsol against r²SCAN": {"on_each_member's_sign": {"agree": 3, "disagree": 0, "too_close_to_tell": 2}, "on_each_pair's_order": {"agree": 9, "disagree": 0, "too_close_to_tell": 1}, "mean_difference": -0.012, "mean_absolute_difference_as_percent_of_the_mean_size": 5.5, "mean_absolute_difference_in_changes_between_members_as_percent_of_their_mean_size": 5.5}}}]}